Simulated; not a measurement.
{"material": "Ibam SiSe₂(100) on P6₃/mmc WSe₂(0001)", "family": "junctions of semiconductors and insulators", "design": {"substrate": "WSe2", "film": "SiSe2", "fit": 1}, "method": "One abrupt interface between two stoichiometric slabs in vacuum, at 0 K, with the film strained to the substrate. Indices are on the axes of each space group's standard setting. Each crystal was relaxed beforehand in r²SCAN+rVV10 in VASP. The learned potential PET-MAD ranked its faces and endings, and with D3 chose the arrangement, and but for magnetic metals and some other magnets set the film's thinning and inner displacements and each slab's far face, which DFT holds as they are. r²SCAN+rVV10 in our DFT code (PAW, 480 eV, dipole correction) relaxed up to 6 Å on each side of the interface, and the same atoms of each slab alone, for up to three pairs of endings. The values are those of the pair with the highest work of separation less the cost of its two cuts, which is the potential's less what the bare slabs gain in DFT. Band edges are those of the unstrained bulk crystals in HSE06, plus any spin–orbit shift from r²SCAN in VASP, lined up by the atoms' potentials in each slab's middle, and followed to the interface along any field there.", "check_against_measurements": {"summary": "The valence offsets were compared with published measurements on 103 pairs, whatever face was measured, and the conduction offsets on 40, many of them derived from measured gaps. They were 0.91 and 0.93 eV off (root mean square). Half of the valence offsets were within 0.38 eV, but 19 missed by over 1 eV, and the worst by 3.9 eV. Sorted afterwards, those with a face that is said to be made neutral by a partly filled plane, or with a warning of a field, did no better than predicting no change, and those with a gap of over 6 eV were about 1.2 eV off. The work and the dipole are unchecked. About a fifth of the library was added after this comparison: most of its magnets, ordered alloys and semimetals, every crystal of over 24 atoms, and those with Pr, Nd or a noble gas.", "properties": {"valence offset": {"bar": "missed, with a mean error in a change of 0.92 eV, against a bar of 0.35 and 1.76 for predicting no change", "least_change_taken_as_resolved": "0.95 eV"}, "conduction offset": {"bar": "missed, with a mean error in a change of 0.70 eV, against a bar of 0.35 and 1.42 for predicting no change", "least_change_taken_as_resolved": "0.95 eV"}}}, "known_limit": "Our DFT code often warns that a k-mesh, which is shifted off Γ, lacks the crystal's symmetry. For 107 bulk crystals with that warning, the HSE06 gaps were within 0.1 eV of VASP's. Its effect on the slabs is untested.", "warnings": ["Nothing tests how far the two crystals would react in time, or whether this interface could be grown. Other faces, endings or oxygen contents can give very different values."], "caution": "Some of these results are doubtful; see the notes after them.", "substrate": {"formula": "WSe2", "space_group": "P6_3/mmc", "lattice_lengths_A": [3.299, 3.299, 13.083], "face": "(0001)", "cells_in_the_ending": 1, "outer_planes_before_relaxing": "Se, W at 1.7 Å", "on_the_relaxed_bare_face": "each element's outermost atom lies at a depth of 0.0 Å for Se and 1.7 Å for W", "hse06_gap_eV": 1.42, "r2scan_rvv10_gap_without_spin_orbit_coupling_eV": 1.12, "spin_orbit_coupling_included": true, "bare_ionisation_energy_eV": 5.12, "bare_electron_affinity_eV": 3.7}, "film": {"formula": "SiSe2", "space_group": "Ibam", "lattice_lengths_A": [6.008, 9.642, 5.851], "face": "(100)", "cells_in_the_ending": 1, "outer_planes_before_relaxing": "Se₂, Si₂ at 1.3 Å, Se₂ at 2.6 Å", "on_the_relaxed_bare_face": "each element's outermost atom lies at a depth of 0.0 Å for Se and 1.3 Å for Si", "note": "The lattice lengths are the unstrained crystal's, and the bare levels the strained film's.", "hse06_gap_eV": 2.66, "r2scan_rvv10_gap_without_spin_orbit_coupling_eV": 2.04, "spin_orbit_coupling_included": true, "bare_ionisation_energy_eV": 6.17, "bare_electron_affinity_eV": 3.52}, "fit": "1 cell of SiSe₂(100) on 6 of WSe₂(0001), with [001] along [1-100], in 56.6 Å² and 108 atoms; the film is strained by +2.7% and −2.3% in the plane and −0.8% along its normal", "values": {"valence_offset_eV": -1.11, "conduction_offset_eV": 0.13, "work_of_separation_J_per_m2": 0.16, "shortest_distance_across_A": 3.63, "interface_dipole_eV": -0.06, "alignment": "between types I and II, as the two conduction edges are nearly level"}, "standard_errors": {}, "definitions": {"valence_offset_eV": "The film's valence edge less the substrate's.", "conduction_offset_eV": "The film's conduction edge less the substrate's.", "work_of_separation_J_per_m2": "The energy to part the interface into two relaxed slabs, with the film still strained.", "shortest_distance_across_A": "The shortest distance between an atom of the substrate and one of the film.", "interface_dipole_eV": "How far joining raises the film's levels against the substrate's, from where a common vacuum level puts them."}, "search": ["the learned potential PET-MAD, with D3's dispersion, relaxed 32 placings, and has a work of separation of 0.19 J/m² for this one", "WSe₂ ends, before relaxing and in one cell of its face, in Se, W at 1.7 Å", "SiSe₂ ends, before relaxing and in one cell of its face, in Se₂, Si₂ at 1.3 Å, Se₂ at 2.6 Å"], "other_endings": [], "bonding": "shortest distance across 3.63 Å (Se–Se, the film's atom first); contacts within 1.17 times their covalent radii and 0.7 Å of both atoms' shortest: none", "structure": {"cell_A": [[0.0, 5.715, 0.0], [-9.898, 0.0, 0.0], [0.0, 0.0, 57.6]], "symbols": "Se W Se Se W Se Se W Se Se W Se Se W Se Se W Se Se W Se Se W Se Se W Se Se W Se Se W Se Se W Se Se W Se Se W Se Se W Se Se W Se Se W Se Se W Se Se W Se Se W Se Se W Se Se W Se Se W Se Se W Se Se Se Si Si Se Se Se Se Si Si Se Se Se Se Si Si Se Se Se Se Si Si Se Se Se Se Si Si Se Se Se Se Si Si Se Se", "substrate_atoms": 72, "positions_from_the_learned_potential_A": [[-4.94, 0.95, 6.99], [-6.59, 1.9, 8.65], [-4.95, 0.95, 10.31], [-6.6, 1.9, 13.63], [-4.95, 0.95, 15.3], [-6.6, 1.9, 16.96], [-4.95, 0.95, 20.17], [-6.6, 1.9, 21.84], [-4.95, 0.95, 23.5], [-6.6, 0.0, 26.7], [-4.95, 4.76, 28.36], [-6.6, 0.0, 30.03], [-6.59, 3.8, 6.99], [-8.24, 4.76, 8.65], [-6.59, 3.8, 10.31], [-8.25, 4.76, 13.63], [-6.6, 3.81, 15.3], [-8.25, 4.76, 16.96], [-6.6, 3.81, 20.17], [-8.25, 4.76, 21.84], [-6.6, 3.81, 23.5], [-8.24, 2.86, 26.7], [-6.6, 1.91, 28.36], [-8.25, 2.86, 30.02], [-1.64, 0.95, 6.99], [-3.3, 1.9, 8.65], [-1.65, 0.95, 10.31], [-3.3, 1.9, 13.63], [-1.65, 0.95, 15.3], [-3.3, 1.9, 16.96], [-1.65, 0.95, 20.17], [-3.3, 1.9, 21.84], [-1.65, 0.95, 23.5], [-3.3, 0.0, 26.7], [-1.65, 4.76, 28.36], [-3.3, 0.01, 30.02], [-3.29, 3.8, 6.99], [-4.95, 4.76, 8.65], [-3.3, 3.8, 10.31], [-4.95, 4.76, 13.63], [-3.3, 3.81, 15.3], [-4.95, 4.76, 16.96], [-3.3, 3.81, 20.17], [-4.95, 4.76, 21.84], [-3.3, 3.81, 23.5], [-4.95, 2.86, 26.7], [-3.3, 1.91, 28.36], [-4.95, 2.86, 30.03], [-8.24, 0.95, 6.99], [-9.89, 1.9, 8.65], [-8.24, 0.95, 10.31], [-0.0, 1.9, 13.63], [-8.25, 0.95, 15.3], [-0.0, 1.9, 16.96], [-8.25, 0.95, 20.17], [-0.0, 1.9, 21.84], [-8.25, 0.95, 23.5], [-9.9, 0.0, 26.7], [-8.25, 4.76, 28.36], [-0.0, 5.71, 30.02], [-9.89, 3.8, 6.99], [-1.65, 4.76, 8.65], [-9.89, 3.8, 10.31], [-1.65, 4.76, 13.63], [-0.0, 3.81, 15.3], [-1.65, 4.76, 16.96], [-0.0, 3.81, 20.17], [-1.65, 4.76, 21.84], [-0.0, 3.81, 23.5], [-1.65, 2.86, 26.7], [-9.9, 1.9, 28.36], [-1.65, 2.85, 30.02], [-6.98, 4.56, 50.61], [-4.53, 1.71, 50.6], [-5.76, 3.14, 49.33], [-5.76, 0.28, 49.34], [-4.52, 4.56, 48.07], [-7.01, 1.7, 48.09], [-2.02, 1.7, 47.64], [-9.49, 4.56, 47.63], [-0.81, 0.27, 46.34], [-0.8, 3.13, 46.36], [-9.49, 1.71, 45.07], [-2.02, 4.55, 45.07], [-6.96, 4.54, 44.67], [-4.54, 1.71, 44.67], [-5.75, 3.13, 43.37], [-5.75, 0.27, 43.39], [-4.54, 4.57, 42.09], [-6.97, 1.69, 42.09], [-2.01, 1.69, 41.69], [-9.49, 4.57, 41.69], [-0.8, 0.27, 40.39], [-0.81, 3.13, 40.41], [-9.49, 1.71, 39.11], [-2.02, 4.55, 39.11], [-6.96, 4.54, 38.71], [-4.54, 1.71, 38.71], [-5.75, 3.13, 37.42], [-5.76, 0.27, 37.44], [-4.55, 4.56, 36.13], [-6.96, 1.7, 36.13], [-2.07, 1.69, 35.74], [-9.45, 4.55, 35.74], [-0.81, 0.26, 34.5], [-0.8, 3.12, 34.5], [-9.46, 1.69, 33.25], [-2.04, 4.54, 33.24]], "relaxed_positions_A": [[-4.94, 0.95, 6.99], [-6.59, 1.9, 8.65], [-4.95, 0.95, 10.31], [-6.6, 1.9, 13.63], [-4.95, 0.95, 15.3], [-6.6, 1.9, 16.96], [-4.95, 0.95, 20.17], [-6.6, 1.9, 21.84], [-4.95, 0.95, 23.5], [-6.6, -0.0, 26.74], [-4.95, 4.76, 28.41], [-6.6, -0.0, 30.07], [-6.59, 3.8, 6.99], [-8.24, 4.76, 8.65], [-6.59, 3.8, 10.31], [-8.25, 4.76, 13.63], [-6.6, 3.81, 15.3], [-8.25, 4.76, 16.96], [-6.6, 3.81, 20.17], [-8.25, 4.76, 21.84], [-6.6, 3.81, 23.5], [-8.25, 2.85, 26.74], [-6.6, 1.9, 28.4], [-8.24, 2.86, 30.06], [-1.64, 0.95, 6.99], [-3.3, 1.9, 8.65], [-1.65, 0.95, 10.31], [-3.3, 1.9, 13.63], [-1.65, 0.95, 15.3], [-3.3, 1.9, 16.96], [-1.65, 0.95, 20.17], [-3.3, 1.9, 21.84], [-1.65, 0.95, 23.5], [-3.3, -0.0, 26.74], [-1.65, 4.76, 28.41], [-3.3, 0.0, 30.07], [-3.29, 3.8, 6.99], [-4.95, 4.76, 8.65], [-3.3, 3.8, 10.31], [-4.95, 4.76, 13.63], [-3.3, 3.81, 15.3], [-4.95, 4.76, 16.96], [-3.3, 3.81, 20.17], [-4.95, 4.76, 21.84], [-3.3, 3.81, 23.5], [-4.95, 2.86, 26.74], [-3.3, 1.9, 28.4], [-4.95, 2.86, 30.07], [-8.24, 0.95, 6.99], [-9.89, 1.9, 8.65], [-8.24, 0.95, 10.31], [0.0, 1.9, 13.63], [-8.25, 0.95, 15.3], [0.0, 1.9, 16.96], [-8.25, 0.95, 20.17], [0.0, 1.9, 21.84], [-8.25, 0.95, 23.5], [-9.9, -0.0, 26.74], [-8.25, 4.76, 28.4], [0.0, 5.71, 30.07], [-9.89, 3.8, 6.99], [-1.65, 4.76, 8.65], [-9.89, 3.8, 10.31], [-1.65, 4.76, 13.63], [0.0, 3.81, 15.3], [-1.65, 4.76, 16.96], [0.0, 3.81, 20.17], [-1.65, 4.76, 21.84], [0.0, 3.81, 23.5], [-1.65, 2.85, 26.74], [-9.9, 1.9, 28.41], [-1.65, 2.85, 30.07], [-6.98, 4.56, 50.62], [-4.53, 1.71, 50.6], [-5.76, 3.14, 49.34], [-5.76, 0.28, 49.34], [-4.52, 4.57, 48.08], [-7.01, 1.71, 48.09], [-2.02, 1.7, 47.64], [-9.49, 4.57, 47.64], [-0.81, 0.27, 46.35], [-0.81, 3.13, 46.36], [-9.49, 1.71, 45.07], [-2.02, 4.55, 45.08], [-6.96, 4.55, 44.68], [-4.54, 1.71, 44.67], [-5.75, 3.13, 43.37], [-5.76, 0.27, 43.39], [-4.54, 4.57, 42.09], [-6.97, 1.69, 42.1], [-2.01, 1.69, 41.7], [-9.49, 4.57, 41.69], [-0.81, 0.27, 40.39], [-0.81, 3.13, 40.41], [-9.49, 1.71, 39.11], [-2.02, 4.55, 39.12], [-6.96, 4.55, 38.72], [-4.54, 1.71, 38.71], [-5.75, 3.13, 37.42], [-5.75, 0.27, 37.43], [-4.55, 4.56, 36.13], [-6.97, 1.69, 36.14], [-2.07, 1.7, 35.78], [-9.45, 4.56, 35.78], [-0.81, 0.27, 34.53], [-0.8, 3.13, 34.53], [-9.47, 1.7, 33.27], [-2.04, 4.55, 33.27]], "largest_force_eV_per_A": 0.02}, "notes_on_the_results": {"warnings": ["The joined cell has rearranged, moving an atom of Se in WSe₂ by 1.9 Å, and another search could end elsewhere.", "Alone, the slab of WSe₂ has rearranged, moving an atom of W by 1.9 Å, much as in the joined cell. Its bare levels are that slab's, and the work is measured against it."]}, "run_times": ["structure search with the learned potential PET-MAD and D3 (108 atoms): 177 s on 16 vCPUs (AMD EPYC).", "r²SCAN+rVV10 potentials and edges of a bulk crystal in our DFT code, 2 runs (6 atoms): 6 s each on 16 vCPUs (AMD EPYC).", "HSE06 band edges of a bulk crystal in our DFT code, 2 runs (6 atoms): 11 to 15 s each on 16 vCPUs (AMD EPYC).", "r²SCAN+rVV10 relaxation of a slab in our DFT code, 3 runs (36 to 108 atoms): 49 to 213 s each on 16 vCPUs (AMD EPYC, Intel Xeon).", "r²SCAN+rVV10 single point of a slab in our DFT code, 3 runs (36 to 108 atoms): 13 to 135 s each on 16 vCPUs (AMD EPYC)."]}